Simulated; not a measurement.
{"series": "Selective deposition: Hf(NMe₂)₄ [tetrakis(dimethylamido)hafnium] on a layer of triazole [1,2,4-triazole] on each surface", "what_changes": "the surface", "about": "These values are gathered from the members' own records, and the series may have further members that aren't given here. A pair of members is compared in the methods that have both. The methods disagree on it if two put it in opposite orders, each by more than any stated margin, and it's otherwise too close to tell if one is within that margin. Signs are counted likewise. A percentage is null where the mean size is within the margin. Agreement between methods doesn't show that they're right.", "quantities": [{"quantity": "the whole precursor's adsorption energy on the full layer, in eV", "methods_and_checks": ["Plane-wave PAW DFT on slabs in the DFT code. Learned potentials proposed the structures, r²SCAN+rVV10 converged them, and any other method is a single point on those. Energies have no zero-point terms. Each member has the fastest of its searched reactions, by transition-state theory at 250 °C and 10 Pa, so the sort can change along the series. A product can fall back until its by-product leaves, or until a further step uses it up, which is assumed to take a second. An H atom that splits off an arriving molecule on a metal is assumed not to return. The layer is one packing in a small periodic cell, on an ideal slab, and a missing molecule repeats in every cell. A real layer has a range of gaps, and boundaries and dirt, and can spread aside to make room. A co-reactant can also change it, as by hydrolysing a silane's remaining ligands. So these numbers don't say whether a real film grows. No barrier in a layer has been checked against a measurement. Forty cases on layers were searched again, from another seed and with twice the effort. In r²SCAN+rVV10, 76 bound states moved by 0.06 eV on average (5% of the binding), and three were lower by 0.2 to 0.9 eV. 126 reactions' tops moved by 0.15 eV (13% of their mean distance from the gas's level): 12 were lower by 0.2 to 1.3 eV, and 14 higher by 0.2 to 1.0. So the fastest rate at 250 °C moved over a hundredfold on 17 of 75 faces. Both searches share their potentials and their rules for sites, and can miss the same path. These are calculated steps on ideal slabs, and no forecast of whether or where a film grows, even where the methods agree. A rule that we built on such steps called 22 of 50 published cases of selective deposition rightly (44%), where always saying “no selectivity” gets 25."], "members": [{"member": "amorphous HfO₂ with 6.7 OH per nm²", "r²SCAN+rVV10": -1.33, "rev-vdW-DF2": -1.13, "optB88-vdW": -1.49, "HSE06-D3(BJ)": -1.31, "ωB97M-V": -1.46}, {"member": "amorphous SiO₂ with 4.1 OH per nm²", "r²SCAN+rVV10": -1.06, "rev-vdW-DF2": -0.87, "optB88-vdW": -1.27, "HSE06-D3(BJ)": -0.98, "ωB97M-V": -1.19}, {"member": "amorphous Si₃N₄ with 4.3 NH₂ and 4.3 NH per nm²", "r²SCAN+rVV10": -1.17, "rev-vdW-DF2": -1.01, "optB88-vdW": -1.35, "HSE06-D3(BJ)": -1.12, "ωB97M-V": -1.28}, {"member": "bare Cu(111)", "rev-vdW-DF2": -1.78, "optB88-vdW": -2.2}, {"member": "bare Ru(0001)", "r²SCAN+rVV10": -0.94, "rev-vdW-DF2": -0.76, "optB88-vdW": -1.04}, {"member": "bare W(110)", "r²SCAN+rVV10": -1.3, "rev-vdW-DF2": -1.15, "optB88-vdW": -1.51}]}, {"quantity": "the energy of the fastest reaction's top on the full layer, from the reactants, in eV", "methods_and_checks": ["Plane-wave PAW DFT on slabs in the DFT code. Learned potentials proposed the structures, r²SCAN+rVV10 converged them, and any other method is a single point on those. Energies have no zero-point terms. Each member has the fastest of its searched reactions, by transition-state theory at 250 °C and 10 Pa, so the sort can change along the series. A product can fall back until its by-product leaves, or until a further step uses it up, which is assumed to take a second. An H atom that splits off an arriving molecule on a metal is assumed not to return. The layer is one packing in a small periodic cell, on an ideal slab, and a missing molecule repeats in every cell. A real layer has a range of gaps, and boundaries and dirt, and can spread aside to make room. A co-reactant can also change it, as by hydrolysing a silane's remaining ligands. So these numbers don't say whether a real film grows. No barrier in a layer has been checked against a measurement. Forty cases on layers were searched again, from another seed and with twice the effort. In r²SCAN+rVV10, 76 bound states moved by 0.06 eV on average (5% of the binding), and three were lower by 0.2 to 0.9 eV. 126 reactions' tops moved by 0.15 eV (13% of their mean distance from the gas's level): 12 were lower by 0.2 to 1.3 eV, and 14 higher by 0.2 to 1.0. So the fastest rate at 250 °C moved over a hundredfold on 17 of 75 faces. Both searches share their potentials and their rules for sites, and can miss the same path. These are calculated steps on ideal slabs, and no forecast of whether or where a film grows, even where the methods agree. A rule that we built on such steps called 22 of 50 published cases of selective deposition rightly (44%), where always saying “no selectivity” gets 25."], "members": [{"member": "amorphous HfO₂ with 6.7 OH per nm²", "note": "Hf(NMe₂)₄ → HfC₈H₂₄N₄(H)*, with what it took from the face in brackets.", "r²SCAN+rVV10": -0.83, "rev-vdW-DF2": -0.6, "optB88-vdW": -0.99, "HSE06-D3(BJ)": -0.67, "ωB97M-V": -0.89}, {"member": "amorphous SiO₂ with 4.1 OH per nm²", "note": "O–H* + Hf(NMe₂)₄ → O–Hf(NMe₂)₃* + HNMe₂, where the product has changes beyond this equation (1 C–N bond formed with an inhibitor's C). Somewhere on its path other bonds changed too, or an inhibitor was pushed up.", "r²SCAN+rVV10": -0.13, "rev-vdW-DF2": 0.16, "optB88-vdW": -0.2, "HSE06-D3(BJ)": 0.04, "ωB97M-V": -0.36}, {"member": "amorphous Si₃N₄ with 4.3 NH₂ and 4.3 NH per nm²", "note": "N–H* + Hf(NMe₂)₄ → N–Hf(NMe₂)₃* + HNMe₂. It rises to its products."}, {"member": "bare Cu(111)", "note": "Hf(NMe₂)₄ → C₈H₂₃HfN₄* + H*, by C–H scission. Somewhere on its path inhibitors have moved across the face, with no barrier calculated for that.", "r²SCAN+rVV10": -0.65, "rev-vdW-DF2": -0.41, "optB88-vdW": -0.8}, {"member": "bare Ru(0001)", "note": "Hf(NMe₂)₄ → C₈H₂₃HfN₄* + H*, by C–H scission.", "r²SCAN+rVV10": -0.61, "rev-vdW-DF2": -0.13, "optB88-vdW": -0.38}, {"member": "bare W(110)", "note": "Hf(NMe₂)₄ → C₈H₂₃HfN₄* + H*, by C–H scission.", "r²SCAN+rVV10": -1.02, "rev-vdW-DF2": -0.87, "optB88-vdW": -1.21}], "agreement": {"margin": 0.1, "all methods": {"on_each_member's_sign": {"agree": 4, "disagree": 1}, "on_each_pair's_order": {"agree": 9, "disagree": 0, "too_close_to_tell": 1}}, "rev-vdW-DF2 against r²SCAN+rVV10": {"on_each_member's_sign": {"agree": 4, "disagree": 1}, "on_each_pair's_order": {"agree": 9, "disagree": 0, "too_close_to_tell": 1}, "mean_difference": 0.278, "mean_absolute_difference_as_percent_of_the_mean_size": 42.9, "mean_absolute_difference_in_changes_between_members_as_percent_of_their_mean_size": 36.0}, "optB88-vdW against r²SCAN+rVV10": {"on_each_member's_sign": {"agree": 5, "disagree": 0}, "on_each_pair's_order": {"agree": 9, "disagree": 0, "too_close_to_tell": 1}, "mean_difference": -0.068, "mean_absolute_difference_as_percent_of_the_mean_size": 24.7, "mean_absolute_difference_in_changes_between_members_as_percent_of_their_mean_size": 46.5}, "HSE06-D3(BJ) against r²SCAN+rVV10": {"on_each_member's_sign": {"agree": 1, "disagree": 0, "too_close_to_tell": 1}, "on_each_pair's_order": {"agree": 1, "disagree": 0}, "mean_difference": 0.165, "mean_absolute_difference_as_percent_of_the_mean_size": 34.4, "mean_absolute_difference_in_changes_between_members_as_percent_of_their_mean_size": 1.4}, "ωB97M-V against r²SCAN+rVV10": {"on_each_member's_sign": {"agree": 2, "disagree": 0}, "on_each_pair's_order": {"agree": 1, "disagree": 0}, "mean_difference": -0.145, "mean_absolute_difference_as_percent_of_the_mean_size": 30.2, "mean_absolute_difference_in_changes_between_members_as_percent_of_their_mean_size": 24.3}}}, {"quantity": "the whole precursor's adsorption energy on the layer with one molecule missing, in eV", "methods_and_checks": ["Plane-wave PAW DFT on slabs in the DFT code. Learned potentials proposed the structures, r²SCAN+rVV10 converged them, and any other method is a single point on those. Energies have no zero-point terms. Each member has the fastest of its searched reactions, by transition-state theory at 250 °C and 10 Pa, so the sort can change along the series. A product can fall back until its by-product leaves, or until a further step uses it up, which is assumed to take a second. An H atom that splits off an arriving molecule on a metal is assumed not to return. The layer is one packing in a small periodic cell, on an ideal slab, and a missing molecule repeats in every cell. A real layer has a range of gaps, and boundaries and dirt, and can spread aside to make room. A co-reactant can also change it, as by hydrolysing a silane's remaining ligands. So these numbers don't say whether a real film grows. No barrier in a layer has been checked against a measurement. Forty cases on layers were searched again, from another seed and with twice the effort. In r²SCAN+rVV10, 76 bound states moved by 0.06 eV on average (5% of the binding), and three were lower by 0.2 to 0.9 eV. 126 reactions' tops moved by 0.15 eV (13% of their mean distance from the gas's level): 12 were lower by 0.2 to 1.3 eV, and 14 higher by 0.2 to 1.0. So the fastest rate at 250 °C moved over a hundredfold on 17 of 75 faces. Both searches share their potentials and their rules for sites, and can miss the same path. These are calculated steps on ideal slabs, and no forecast of whether or where a film grows, even where the methods agree. A rule that we built on such steps called 22 of 50 published cases of selective deposition rightly (44%), where always saying “no selectivity” gets 25."], "members": [{"member": "amorphous HfO₂ with 6.7 OH per nm²", "r²SCAN+rVV10": -1.23, "rev-vdW-DF2": -1.02, "optB88-vdW": -1.36, "HSE06-D3(BJ)": -1.22, "ωB97M-V": -1.34}, {"member": "amorphous SiO₂ with 4.1 OH per nm²", "r²SCAN+rVV10": -1.2, "rev-vdW-DF2": -0.96, "optB88-vdW": -1.33, "HSE06-D3(BJ)": -1.06, "ωB97M-V": -1.3}, {"member": "amorphous Si₃N₄ with 4.3 NH₂ and 4.3 NH per nm²", "r²SCAN+rVV10": -1.36, "rev-vdW-DF2": -1.06, "optB88-vdW": -1.45, "HSE06-D3(BJ)": -1.17, "ωB97M-V": -1.58}, {"member": "bare Cu(111)", "note": "The full layer's own pose binds less well without the missing molecule.", "r²SCAN+rVV10": -1.58, "rev-vdW-DF2": -1.24, "optB88-vdW": -1.66}, {"member": "bare Ru(0001)", "note": "It binds more strongly beyond a barrier to its entry.", "r²SCAN+rVV10": -1.06, "rev-vdW-DF2": -0.8, "optB88-vdW": -1.15}, {"member": "bare W(110)", "r²SCAN+rVV10": -2.05, "rev-vdW-DF2": -1.65, "optB88-vdW": -1.81}], "agreement": {"margin": 0.1, "all methods": {"on_each_member's_sign": {"agree": 6, "disagree": 0}, "on_each_pair's_order": {"agree": 12, "disagree": 0, "too_close_to_tell": 3}}, "rev-vdW-DF2 against r²SCAN+rVV10": {"on_each_member's_sign": {"agree": 6, "disagree": 0}, "on_each_pair's_order": {"agree": 12, "disagree": 0, "too_close_to_tell": 3}, "mean_difference": 0.292, "mean_absolute_difference_as_percent_of_the_mean_size": 20.6, "mean_absolute_difference_in_changes_between_members_as_percent_of_their_mean_size": 20.7}, "optB88-vdW against r²SCAN+rVV10": {"on_each_member's_sign": {"agree": 6, "disagree": 0}, "on_each_pair's_order": {"agree": 13, "disagree": 0, "too_close_to_tell": 2}, "mean_difference": -0.0467, "mean_absolute_difference_as_percent_of_the_mean_size": 9.0, "mean_absolute_difference_in_changes_between_members_as_percent_of_their_mean_size": 32.2}, "HSE06-D3(BJ) against r²SCAN+rVV10": {"on_each_member's_sign": {"agree": 3, "disagree": 0}, "on_each_pair's_order": {"agree": 1, "disagree": 0, "too_close_to_tell": 2}, "mean_difference": 0.113, "mean_absolute_difference_as_percent_of_the_mean_size": 9.0, "mean_absolute_difference_in_changes_between_members_as_percent_of_their_mean_size": 112.5}, "ωB97M-V against r²SCAN+rVV10": {"on_each_member's_sign": {"agree": 3, "disagree": 0}, "on_each_pair's_order": {"agree": 2, "disagree": 0, "too_close_to_tell": 1}, "mean_difference": -0.143, "mean_absolute_difference_as_percent_of_the_mean_size": 11.3, "mean_absolute_difference_in_changes_between_members_as_percent_of_their_mean_size": 75.0}}}, {"quantity": "the energy of the fastest reaction's top on the layer with one molecule missing, from the reactants, in eV", "methods_and_checks": ["Plane-wave PAW DFT on slabs in the DFT code. Learned potentials proposed the structures, r²SCAN+rVV10 converged them, and any other method is a single point on those. Energies have no zero-point terms. Each member has the fastest of its searched reactions, by transition-state theory at 250 °C and 10 Pa, so the sort can change along the series. A product can fall back until its by-product leaves, or until a further step uses it up, which is assumed to take a second. An H atom that splits off an arriving molecule on a metal is assumed not to return. The layer is one packing in a small periodic cell, on an ideal slab, and a missing molecule repeats in every cell. A real layer has a range of gaps, and boundaries and dirt, and can spread aside to make room. A co-reactant can also change it, as by hydrolysing a silane's remaining ligands. So these numbers don't say whether a real film grows. No barrier in a layer has been checked against a measurement. Forty cases on layers were searched again, from another seed and with twice the effort. In r²SCAN+rVV10, 76 bound states moved by 0.06 eV on average (5% of the binding), and three were lower by 0.2 to 0.9 eV. 126 reactions' tops moved by 0.15 eV (13% of their mean distance from the gas's level): 12 were lower by 0.2 to 1.3 eV, and 14 higher by 0.2 to 1.0. So the fastest rate at 250 °C moved over a hundredfold on 17 of 75 faces. Both searches share their potentials and their rules for sites, and can miss the same path. These are calculated steps on ideal slabs, and no forecast of whether or where a film grows, even where the methods agree. A rule that we built on such steps called 22 of 50 published cases of selective deposition rightly (44%), where always saying “no selectivity” gets 25."], "members": [{"member": "amorphous HfO₂ with 6.7 OH per nm²", "note": "Hf(NMe₂)₄ → HfC₈H₂₄N₄(H)*, with what it took from the face in brackets. It's taken to have no barrier, which DFT didn't test. Somewhere on its path other bonds changed too, or an inhibitor was pushed up."}, {"member": "amorphous SiO₂ with 4.1 OH per nm²", "note": "O–H* + Hf(NMe₂)₄ → O–Hf(NMe₂)₃* + HNMe₂. Its top is a constrained structure, and no saddle.", "r²SCAN+rVV10": -1.42, "rev-vdW-DF2": -1.25, "optB88-vdW": -1.69, "HSE06-D3(BJ)": -1.34, "ωB97M-V": -1.56}, {"member": "amorphous Si₃N₄ with 4.3 NH₂ and 4.3 NH per nm²", "note": "N–H* + Hf(NMe₂)₄ → N–Hf(NMe₂)₃* + HNMe₂.", "r²SCAN+rVV10": -0.14, "rev-vdW-DF2": 0.11, "optB88-vdW": -0.29, "HSE06-D3(BJ)": -0.09, "ωB97M-V": -0.23}, {"member": "bare Cu(111)", "note": "Hf(NMe₂)₄ → C₈H₂₃HfN₄* + H*, by C–H scission. Somewhere on its path inhibitors have moved across the face, with no barrier calculated for that.", "r²SCAN+rVV10": -1.05, "rev-vdW-DF2": -0.71, "optB88-vdW": -1.09}, {"member": "bare Ru(0001)", "note": "[C₂H₂N₃]H* + Hf(NMe₂)₄ → [C₂H₂N₃]Hf(NMe₂)₃* + HNMe₂, where the inhibitor's group is in square brackets.", "r²SCAN+rVV10": -1.33, "rev-vdW-DF2": -0.68, "optB88-vdW": -0.93}, {"member": "bare W(110)", "note": "Hf(NMe₂)₄ → C₈H₂₃HfN₄* + H*, by C–H scission.", "r²SCAN+rVV10": -1.27, "rev-vdW-DF2": -0.81, "optB88-vdW": -0.87}], "agreement": {"margin": 0.1, "all methods": {"on_each_member's_sign": {"agree": 4, "disagree": 1}, "on_each_pair's_order": {"agree": 6, "disagree": 2, "too_close_to_tell": 2}}, "rev-vdW-DF2 against r²SCAN+rVV10": {"on_each_member's_sign": {"agree": 4, "disagree": 1}, "on_each_pair's_order": {"agree": 6, "disagree": 0, "too_close_to_tell": 4}, "mean_difference": 0.374, "mean_absolute_difference_as_percent_of_the_mean_size": 35.9, "mean_absolute_difference_in_changes_between_members_as_percent_of_their_mean_size": 41.2}, "optB88-vdW against r²SCAN+rVV10": {"on_each_member's_sign": {"agree": 5, "disagree": 0}, "on_each_pair's_order": {"agree": 6, "disagree": 2, "too_close_to_tell": 2}, "mean_difference": 0.068, "mean_absolute_difference_as_percent_of_the_mean_size": 24.2, "mean_absolute_difference_in_changes_between_members_as_percent_of_their_mean_size": 66.5}, "HSE06-D3(BJ) against r²SCAN+rVV10": {"on_each_member's_sign": {"agree": 1, "disagree": 0, "too_close_to_tell": 1}, "on_each_pair's_order": {"agree": 1, "disagree": 0}, "mean_difference": 0.065, "mean_absolute_difference_as_percent_of_the_mean_size": 8.3, "mean_absolute_difference_in_changes_between_members_as_percent_of_their_mean_size": 2.3}, "ωB97M-V against r²SCAN+rVV10": {"on_each_member's_sign": {"agree": 2, "disagree": 0}, "on_each_pair's_order": {"agree": 1, "disagree": 0}, "mean_difference": -0.115, "mean_absolute_difference_as_percent_of_the_mean_size": 14.7, "mean_absolute_difference_in_changes_between_members_as_percent_of_their_mean_size": 3.9}}}]}